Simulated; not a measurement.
{"material": "P-6m2 WC(11-20) on P4₂/mmc PtS(101)", "family": "metals on semiconductors and insulators", "design": {"substrate": "PtS", "film": "WC", "fit": 1}, "method": "One abrupt interface between two stoichiometric slabs in vacuum, at 0 K, with the film strained to the substrate. Indices are on the axes of each space group's standard setting. Each crystal was relaxed beforehand in r²SCAN+rVV10 in VASP. The learned potential PET-MAD ranked its faces and endings, and with D3 chose the arrangement, and but for magnetic metals and some other magnets set the film's thinning and inner displacements and each slab's far face, which DFT holds as they are. r²SCAN+rVV10 in our DFT code (PAW, 480 eV, dipole correction) relaxed up to 6 Å on each side of the interface, and the same atoms of each slab alone, for up to three pairs of endings. The values are those of the pair with the highest work of separation less the cost of its two cuts, which is the potential's less what the bare slabs gain in DFT. Band edges are those of the unstrained bulk crystals in HSE06, plus any spin–orbit shift from r²SCAN in VASP, lined up by the atoms' potentials in each slab's middle, and followed to the interface along any field there.", "check_against_measurements": {"summary": "The barriers were compared with published measurements on 249 pairs, whatever face was measured and with a pair's two barriers related by its measured gap, and were 0.45 eV off for electrons and 0.53 for holes (root mean square), with the largest misses on wide gaps. Their differences between two substrates under one metal beat predicting none, though for electrons only narrowly without the gaps of over 5 eV, but those between two metals on one substrate didn't: they were 0.44 eV off against 0.38, though 70% of those measured at 0.2 eV or more had the right sign. The works were compared with those of 62 pairs, mostly from liquid drops on ceramics or glass and then raised by 28% (the median by which the solid metals' calculated surface energies exceed their liquids' measured surface tensions), and were 0.76 J/m² too high on average, most of all on nitrides, SiC and diamond, and their differences were worse than predicting none (1.04 against 0.54 J/m²). The dipole is unchecked. Where two metals' barriers were calculated to differ by 0.65 eV or more, the measured difference was typically a third of that, so a ranking of metals is the calculation's, and may not hold in real contacts. The 25 electron barriers that were calculated at 0.6 eV or less, with 1.5 eV or more for holes, were 0.5 eV too low on average. About a fifth of the library was added after this comparison: most of its magnets, ordered alloys and semimetals, every crystal of over 24 atoms, and those with Pr, Nd or a noble gas. Eleven electron barriers with those metals, seven of them Cr's, were then 0.77 eV off, or 0.43 without Cr on BN, which was 2.2 eV too low. Three more were stopped unfinished.", "properties": {"electron barrier": {"bar": "missed, with an error in a change of substrate of 0.63 eV, against a bar of 0.40 and 1.31 for predicting no change", "least_change_taken_as_resolved": "0.65 eV"}, "hole barrier": {"bar": "missed, with an error in a change of substrate of 0.80 eV, against a bar of 0.40 and 1.71 for predicting no change", "least_change_taken_as_resolved": "0.8 eV"}}, "failed": {"a barrier's change between two metals on one substrate": "an error of 0.44 eV, against a bar of 0.40 and 0.38 for predicting no change", "work of separation": "an error in a change of 1.04 J/m², against a bar of 0.45 and 0.54 for predicting no change"}}, "known_limit": "Against measurements of liquid metals on crystals with a gap, this method's works of separation did worse than predicting no change. They are those of ideal, clean faces, and can be many times the measured ones, above all on diamond, SiC and nitrides.", "warnings": ["Nothing tests how far the two crystals would react in time, or whether this interface could be grown. Other faces, endings or oxygen contents can give very different values."], "substrate": {"formula": "PtS", "space_group": "P4_2/mmc", "lattice_lengths_A": [3.476, 3.476, 6.121], "face": "(101)", "cells_in_the_ending": 1, "outer_planes_before_relaxing": "S, Pt₂ at 0.8 Å, S at 1.5 Å", "on_the_relaxed_bare_face": "each element's outermost atom lies at a depth of 0.0 Å for S and 0.8 Å for Pt", "hse06_gap_eV": 1.57, "r2scan_rvv10_gap_without_spin_orbit_coupling_eV": 0.8, "spin_orbit_coupling_included": true, "bare_ionisation_energy_eV": 6.04, "bare_electron_affinity_eV": 4.48}, "film": {"formula": "WC", "space_group": "P-6m2", "lattice_lengths_A": [2.905, 2.905, 2.833], "face": "(11-20)", "cells_in_the_ending": 1, "outer_planes_before_relaxing": "WC, WC at 1.5 Å, WC at 2.9 Å", "on_the_relaxed_bare_face": "each element's outermost atom lies at a depth of 0.0 Å for W and 0.1 Å for C", "note": "The lattice lengths are the unstrained crystal's, and the bare levels the strained film's.", "bare_work_function_eV": 4.76}, "fit": "5 cells of WC(11-20) on 3 of PtS(101), with [1-102] along [1-1-1], in 73.4 Å² and 176 atoms; the film is strained by +3.7% and −0.7% in the plane and −0.9% along its normal", "values": {"electron_barrier_eV": 0.68, "hole_barrier_eV": 0.89, "work_of_separation_J_per_m2": 2.41, "shortest_distance_across_A": 1.78, "interface_dipole_eV": -0.4}, "standard_errors": {}, "definitions": {"electron_barrier_eV": "The substrate's conduction edge less the Fermi level.", "hole_barrier_eV": "The Fermi level less the substrate's valence edge.", "work_of_separation_J_per_m2": "The energy to part the interface into two relaxed slabs, with the film still strained.", "shortest_distance_across_A": "The shortest distance between an atom of the substrate and one of the film.", "interface_dipole_eV": "How far joining raises the film's levels against the substrate's, from where a common vacuum level puts them."}, "search": ["the learned potential PET-MAD, with D3's dispersion, relaxed 32 placings, and has a work of separation of 2.77 J/m² for this one", "PtS ends, before relaxing and in one cell of its face, in S, Pt₂ at 0.8 Å, S at 1.5 Å", "WC ends, before relaxing and in one cell of its face, in WC, WC at 1.5 Å, WC at 2.9 Å"], "other_endings": [], "bonding": "shortest distance across 1.78 Å (C–S, the film's atom first); contacts within 1.17 times their covalent radii and 0.7 Å of both atoms' shortest: C–S 1.4 per nm² at 1.78 Å, C–Pt 1.4 per nm² at 2.19 Å, W–S 4.1 per nm² at 2.30–2.97 Å, W–Pt 6.8 per nm² at 2.62–2.88 Å", "structure": {"cell_A": [[3.476, 7.04, 0.0], [-6.953, 7.04, 0.0], [0.0, 0.0, 48.0]], "symbols": "S Pt Pt S S Pt Pt S S Pt Pt S S Pt Pt S S Pt Pt S S Pt Pt S S Pt Pt S S Pt Pt S S Pt Pt S S Pt Pt S S Pt Pt S S Pt Pt S S Pt Pt S S Pt Pt S S Pt Pt S S Pt Pt S S Pt Pt S S Pt Pt S S Pt Pt S S Pt Pt S S Pt Pt S S Pt Pt S S Pt Pt S S Pt Pt S W C W C W C W C W C W C W C W C W C W C W C W C W C W C W C W C W C W C W C W C W C W C W C W C W C W C W C W C W C W C W C W C W C W C W C W C W C W C W C W C", "substrate_atoms": 96, "positions_from_the_learned_potential_A": [[-3.48, 10.49, 6.94], [-1.74, 9.18, 7.73], [-3.47, 12.59, 7.75], [-3.48, 7.8, 8.4], [-3.47, 12.16, 9.95], [-1.74, 10.82, 10.67], [-3.48, 7.31, 10.67], [-3.47, 9.49, 11.43], [-3.48, 13.87, 12.93], [-5.21, 5.5, 13.69], [-3.48, 9.01, 13.69], [-3.48, 11.2, 14.45], [-3.48, 8.54, 15.96], [-1.74, 7.21, 16.71], [-3.48, 10.73, 16.71], [-3.48, 12.92, 17.47], [-3.48, 10.26, 18.98], [-1.74, 8.93, 19.74], [-3.48, 12.45, 19.74], [-3.48, 7.6, 20.49], [-3.48, 11.98, 22.0], [-1.74, 10.65, 22.76], [-3.48, 7.13, 22.76], [-3.48, 9.31, 23.51], [-3.45, 13.66, 25.01], [-5.19, 5.35, 25.88], [-3.4, 8.87, 25.8], [-3.47, 11.03, 26.59], [-3.4, 8.4, 28.07], [-1.69, 7.04, 28.78], [-3.35, 10.52, 28.99], [-3.4, 12.72, 29.38], [-0.0, 3.45, 6.94], [-5.22, 9.18, 7.73], [0.0, 5.55, 7.75], [0.0, 0.76, 8.4], [0.0, 5.12, 9.95], [1.74, 3.78, 10.67], [0.0, 0.27, 10.67], [0.0, 2.45, 11.43], [0.0, 6.83, 12.93], [1.74, 5.5, 13.69], [-0.0, 1.98, 13.69], [0.0, 4.16, 14.45], [-0.0, 1.5, 15.96], [-5.21, 7.21, 16.71], [0.0, 3.69, 16.71], [0.0, 5.88, 17.47], [0.0, 3.22, 18.98], [-5.21, 8.93, 19.74], [-0.0, 5.41, 19.74], [-0.0, 0.56, 20.49], [0.0, 4.94, 22.0], [1.74, 3.61, 22.76], [0.0, 0.09, 22.76], [0.0, 2.28, 23.51], [0.0, 6.66, 25.02], [1.75, 5.31, 25.77], [0.02, 1.78, 25.73], [-0.01, 3.95, 26.43], [0.05, 1.29, 27.96], [-5.14, 6.95, 28.53], [-0.13, 3.39, 28.82], [0.07, 5.6, 28.96], [-0.0, 10.49, 6.94], [-1.74, 2.14, 7.73], [-3.47, 5.55, 7.75], [0.0, 7.8, 8.4], [-3.47, 5.12, 9.95], [-1.74, 3.78, 10.67], [0.0, 7.31, 10.67], [0.0, 9.49, 11.43], [-3.48, 6.83, 12.93], [-1.74, 5.5, 13.69], [0.0, 9.01, 13.69], [-3.48, 4.16, 14.45], [-0.0, 8.54, 15.96], [1.74, 7.21, 16.71], [-3.48, 3.69, 16.71], [-3.48, 5.88, 17.47], [0.0, 10.26, 18.98], [-1.74, 1.89, 19.74], [-3.48, 5.41, 19.74], [-0.0, 7.6, 20.49], [-3.48, 4.94, 22.0], [-1.74, 3.61, 22.76], [-0.0, 7.13, 22.76], [0.0, 9.31, 23.51], [-3.47, 6.67, 25.04], [-1.74, 5.33, 25.78], [-0.02, 8.87, 25.78], [-3.45, 4.0, 26.62], [0.08, 8.36, 28.01], [1.83, 6.92, 28.45], [-3.35, 3.43, 28.99], [-3.46, 5.66, 29.46], [-2.68, 4.63, 41.06], [-0.94, 3.59, 41.05], [-0.35, 5.28, 39.8], [0.21, 9.98, 39.76], [-2.79, 4.57, 38.3], [-0.81, 3.64, 38.31], [-0.34, 5.28, 36.88], [0.24, 9.98, 36.87], [-2.78, 4.58, 35.41], [-0.81, 3.64, 35.43], [-0.35, 5.28, 34.01], [0.23, 9.97, 33.97], [-2.76, 4.56, 32.53], [-0.82, 3.63, 32.53], [-0.25, 5.28, 31.19], [0.14, 9.99, 31.11], [1.5, 8.85, 41.06], [-0.24, 0.78, 41.05], [0.34, 2.47, 39.8], [0.91, 7.17, 39.76], [1.38, 8.8, 38.3], [-0.11, 0.82, 38.31], [0.35, 2.46, 36.88], [0.93, 7.16, 36.87], [1.39, 8.8, 35.42], [-0.11, 0.83, 35.43], [0.35, 2.47, 33.99], [0.92, 7.16, 34.01], [1.39, 8.81, 32.5], [-0.13, 0.82, 32.54], [0.47, 2.48, 31.17], [0.8, 7.14, 31.31], [2.19, 6.03, 41.06], [-3.02, 12.04, 41.05], [-5.91, 6.69, 39.8], [1.6, 4.35, 39.76], [2.08, 5.98, 38.3], [-2.89, 12.09, 38.31], [-5.91, 6.69, 36.88], [1.63, 4.34, 36.87], [2.09, 5.99, 35.42], [-2.89, 12.09, 35.43], [-5.91, 6.69, 33.99], [1.62, 4.34, 34.02], [2.07, 6.0, 32.55], [-2.9, 12.1, 32.52], [-5.88, 6.77, 31.2], [1.5, 4.3, 31.37], [-4.07, 10.26, 41.06], [-2.33, 9.22, 41.05], [-1.74, 10.91, 39.8], [-4.65, 8.57, 39.76], [-4.18, 10.2, 38.3], [-2.2, 9.27, 38.31], [-1.74, 10.91, 36.88], [-4.63, 8.57, 36.87], [-4.16, 10.21, 35.42], [-2.19, 9.27, 35.42], [-1.74, 10.92, 33.97], [-4.63, 8.56, 34.01], [-4.16, 10.21, 32.52], [-2.19, 9.28, 32.5], [-1.72, 10.9, 31.13], [-4.74, 8.52, 31.31], [-3.37, 7.44, 41.06], [-1.63, 6.41, 41.05], [-1.05, 8.1, 39.8], [-3.96, 5.76, 39.76], [-3.49, 7.39, 38.3], [-1.5, 6.45, 38.31], [-1.04, 8.1, 36.88], [-3.94, 5.75, 36.87], [-3.47, 7.39, 35.42], [-1.5, 6.46, 35.43], [-1.04, 8.1, 33.97], [-3.94, 5.75, 33.98], [-3.47, 7.41, 32.53], [-1.51, 6.45, 32.51], [-0.95, 8.15, 31.14], [-3.96, 5.71, 31.16]], "relaxed_positions_A": [[-3.48, 10.49, 6.94], [-1.74, 9.18, 7.73], [-3.47, 12.59, 7.75], [-3.48, 7.8, 8.4], [-3.47, 12.16, 9.95], [-1.74, 10.82, 10.67], [-3.48, 7.31, 10.67], [-3.47, 9.49, 11.43], [-3.48, 13.87, 12.93], [-5.21, 5.5, 13.69], [-3.48, 9.01, 13.69], [-3.48, 11.2, 14.45], [-3.48, 8.54, 15.96], [-1.74, 7.21, 16.71], [-3.48, 10.73, 16.71], [-3.48, 12.92, 17.47], [-3.48, 10.26, 18.98], [-1.74, 8.93, 19.74], [-3.48, 12.45, 19.74], [-3.48, 7.6, 20.49], [-3.48, 11.98, 22.0], [-1.74, 10.65, 22.76], [-3.48, 7.13, 22.76], [-3.48, 9.31, 23.51], [-3.45, 13.65, 25.0], [-5.19, 5.32, 25.83], [-3.39, 8.86, 25.8], [-3.47, 11.03, 26.56], [-3.37, 8.38, 28.07], [-1.68, 6.96, 28.73], [-3.17, 10.45, 29.02], [-3.37, 12.65, 29.42], [-0.0, 3.45, 6.94], [-5.22, 9.18, 7.73], [0.0, 5.55, 7.75], [0.0, 0.76, 8.4], [0.0, 5.12, 9.95], [1.74, 3.78, 10.67], [0.0, 0.27, 10.67], [0.0, 2.45, 11.43], [0.0, 6.83, 12.93], [1.74, 5.5, 13.69], [0.0, 1.98, 13.69], [0.0, 4.16, 14.45], [0.0, 1.5, 15.96], [-5.21, 7.21, 16.71], [0.0, 3.69, 16.71], [0.0, 5.88, 17.47], [0.0, 3.22, 18.98], [-5.21, 8.93, 19.74], [0.0, 5.41, 19.74], [0.0, 0.56, 20.49], [0.0, 4.94, 22.0], [1.74, 3.61, 22.76], [0.0, 0.09, 22.76], [0.0, 2.28, 23.51], [0.0, 6.65, 25.01], [1.76, 5.29, 25.72], [0.02, 1.77, 25.74], [0.0, 3.94, 26.43], [0.05, 1.26, 27.96], [-5.13, 6.91, 28.55], [-0.2, 3.36, 28.85], [0.07, 5.54, 28.96], [-0.0, 10.49, 6.94], [-1.74, 2.14, 7.73], [-3.47, 5.55, 7.75], [0.0, 7.8, 8.4], [-3.47, 5.12, 9.95], [-1.74, 3.78, 10.67], [0.0, 7.31, 10.67], [0.0, 9.49, 11.43], [-3.48, 6.83, 12.93], [-1.74, 5.5, 13.69], [0.0, 9.01, 13.69], [-3.48, 4.16, 14.45], [0.0, 8.54, 15.96], [1.74, 7.21, 16.71], [-3.48, 3.69, 16.71], [-3.48, 5.88, 17.47], [0.0, 10.26, 18.98], [-1.74, 1.89, 19.74], [-3.48, 5.41, 19.74], [0.0, 7.6, 20.49], [-3.48, 4.94, 22.0], [-1.74, 3.61, 22.76], [0.0, 7.13, 22.76], [0.0, 9.31, 23.51], [-3.46, 6.66, 25.04], [-1.73, 5.29, 25.74], [-0.02, 8.85, 25.8], [-3.44, 3.98, 26.63], [0.11, 8.32, 28.02], [1.86, 6.82, 28.42], [-3.35, 3.41, 29.04], [-3.47, 5.64, 29.51], [-2.68, 4.64, 41.12], [-0.94, 3.61, 41.11], [-0.35, 5.3, 39.86], [0.21, 10.0, 39.82], [-2.79, 4.59, 38.36], [-0.81, 3.65, 38.36], [-0.34, 5.3, 36.94], [0.24, 9.99, 36.93], [-2.78, 4.59, 35.47], [-0.82, 3.65, 35.5], [-0.35, 5.3, 34.07], [0.23, 9.99, 34.02], [-2.77, 4.57, 32.58], [-0.82, 3.66, 32.6], [-0.3, 5.28, 31.21], [0.13, 9.99, 31.18], [1.5, 8.86, 41.12], [-0.24, 0.79, 41.11], [0.34, 2.48, 39.86], [0.91, 7.18, 39.82], [1.38, 8.81, 38.36], [-0.11, 0.84, 38.36], [0.35, 2.48, 36.94], [0.93, 7.18, 36.93], [1.39, 8.82, 35.48], [-0.12, 0.84, 35.5], [0.34, 2.48, 34.06], [0.92, 7.17, 34.05], [1.39, 8.8, 32.56], [-0.13, 0.84, 32.62], [0.44, 2.49, 31.23], [0.78, 7.17, 31.35], [2.19, 6.05, 41.12], [-3.02, 12.05, 41.11], [-5.91, 6.71, 39.86], [1.6, 4.36, 39.82], [2.08, 6.0, 38.36], [-2.89, 12.1, 38.36], [-5.91, 6.7, 36.94], [1.63, 4.36, 36.93], [2.09, 6.0, 35.48], [-2.89, 12.1, 35.49], [-5.9, 6.7, 34.06], [1.62, 4.36, 34.06], [2.06, 5.98, 32.59], [-2.9, 12.1, 32.58], [-5.9, 6.83, 31.24], [1.49, 4.29, 31.4], [-4.07, 10.27, 41.12], [-2.33, 9.24, 41.11], [-1.74, 10.93, 39.86], [-4.65, 8.59, 39.82], [-4.18, 10.22, 38.36], [-2.2, 9.29, 38.36], [-1.74, 10.93, 36.94], [-4.63, 8.58, 36.93], [-4.16, 10.22, 35.49], [-2.2, 9.29, 35.49], [-1.74, 10.93, 34.04], [-4.63, 8.58, 34.05], [-4.17, 10.23, 32.59], [-2.19, 9.3, 32.57], [-1.75, 10.88, 31.18], [-4.74, 8.53, 31.35], [-3.37, 7.46, 41.12], [-1.63, 6.42, 41.11], [-1.05, 8.11, 39.86], [-3.96, 5.77, 39.82], [-3.49, 7.4, 38.36], [-1.5, 6.47, 38.36], [-1.04, 8.11, 36.94], [-3.94, 5.77, 36.93], [-3.47, 7.41, 35.48], [-1.51, 6.48, 35.49], [-1.04, 8.12, 34.04], [-3.93, 5.76, 34.02], [-3.48, 7.42, 32.57], [-1.5, 6.48, 32.55], [-0.97, 8.15, 31.19], [-4.01, 5.71, 31.21]], "largest_force_eV_per_A": 0.078}, "run_times": ["structure search with the learned potential PET-MAD and D3 (176 atoms): 386 s on 16 vCPUs (AMD EPYC).", "r²SCAN+rVV10 potentials and edges of a bulk crystal in our DFT code (4 atoms): 8 s on 16 vCPUs (Intel Xeon).", "HSE06 band edges of a bulk crystal in our DFT code (4 atoms): 8 s on 16 vCPUs (Intel Xeon).", "r²SCAN+rVV10 relaxation of a slab in our DFT code, 3 runs (80 to 176 atoms): 65 to 363 s each on 16 vCPUs (AMD EPYC, Intel Xeon).", "r²SCAN+rVV10 single point of a slab in our DFT code, 3 runs (80 to 176 atoms): 110 to 771 s each on 16 vCPUs (AMD EPYC, Intel Xeon)."]}